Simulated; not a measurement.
{"material": "F-43m GaN(100) on Fm-3m ScN(100)", "family": "junctions of semiconductors and insulators", "design": {"substrate": "ScN", "film": "GaN F-43m", "fit": 1}, "method": "One abrupt interface between two stoichiometric slabs in vacuum, at 0 K, with the film strained to the substrate. Indices are on the axes of each space group's standard setting. Each crystal was relaxed beforehand in r²SCAN+rVV10 in VASP. The learned potential PET-MAD ranked its faces and endings, and with D3 chose the arrangement, and but for magnetic metals and some other magnets set the film's thinning and inner displacements and each slab's far face, which DFT holds as they are. r²SCAN+rVV10 in our DFT code (PAW, 480 eV, dipole correction) relaxed up to 6 Å on each side of the interface, and the same atoms of each slab alone, for up to three pairs of endings. The values are those of the pair with the highest work of separation less the cost of its two cuts, which is the potential's less what the bare slabs gain in DFT. Band edges are those of the unstrained bulk crystals in HSE06, plus any spin–orbit shift from r²SCAN in VASP, lined up by the atoms' potentials in each slab's middle, and followed to the interface along any field there.", "check_against_measurements": {"summary": "The valence offsets were compared with published measurements on 103 pairs, whatever face was measured, and the conduction offsets on 40, many of them derived from measured gaps. They were 0.91 and 0.93 eV off (root mean square). Half of the valence offsets were within 0.38 eV, but 19 missed by over 1 eV, and the worst by 3.9 eV. Sorted afterwards, those with a face that is said to be made neutral by a partly filled plane, or with a warning of a field, did no better than predicting no change, and those with a gap of over 6 eV were about 1.2 eV off. The work and the dipole are unchecked. About a fifth of the library was added after this comparison: most of its magnets, ordered alloys and semimetals, every crystal of over 24 atoms, and those with Pr, Nd or a noble gas.", "properties": {"valence offset": {"bar": "missed, with a mean error in a change of 0.92 eV, against a bar of 0.35 and 1.76 for predicting no change", "least_change_taken_as_resolved": "0.95 eV"}, "conduction offset": {"bar": "missed, with a mean error in a change of 0.70 eV, against a bar of 0.35 and 1.42 for predicting no change", "least_change_taken_as_resolved": "0.95 eV"}}}, "known_limit": "Our DFT code often warns that a k-mesh, which is shifted off Γ, lacks the crystal's symmetry. For 107 bulk crystals with that warning, the HSE06 gaps were within 0.1 eV of VASP's. Its effect on the slabs is untested.", "warnings": ["Nothing tests how far the two crystals would react in time, or whether this interface could be grown. Other faces, endings or oxygen contents can give very different values."], "caution": "Some of these results are doubtful; see the notes after them.", "substrate": {"formula": "ScN", "space_group": "Fm-3m", "lattice_lengths_A": [4.503, 4.503, 4.503], "face": "(100)", "cells_in_the_ending": 1, "outer_planes_before_relaxing": "ScN, ScN at 2.3 Å", "on_the_relaxed_bare_face": "each element's outermost atom lies at a depth of 0.0 Å for N and 0.0 Å for Sc", "hse06_gap_eV": 0.92, "r2scan_rvv10_gap_without_spin_orbit_coupling_eV": 0.32, "spin_orbit_coupling_included": false, "bare_ionisation_energy_eV": 4.22, "bare_electron_affinity_eV": 3.3}, "film": {"formula": "GaN", "space_group": "F-43m", "lattice_lengths_A": [4.497, 4.497, 4.497], "face": "(100)", "cells_in_the_ending": 2, "outer_planes_before_relaxing": "Ga, N₂ at 1.1 Å, Ga₂ at 2.2 Å", "on_the_relaxed_bare_face": "each element's outermost atom lies at a depth of 0.0 Å for Ga and 0.6 Å for N", "note": "The lattice lengths are the unstrained crystal's, and the bare levels the strained film's.", "hse06_gap_eV": 3.0, "r2scan_rvv10_gap_without_spin_orbit_coupling_eV": 2.14, "spin_orbit_coupling_included": true, "bare_ionisation_energy_eV": 5.46, "bare_electron_affinity_eV": 2.46}, "fit": "2 cells of GaN(100) on 2 of ScN(100), with [001] along [001], in 20.3 Å² and 76 atoms; the film is strained by +0.1% and +0.1% in the plane and −0.1% along its normal", "values": {"valence_offset_eV": -0.67, "conduction_offset_eV": 1.41, "work_of_separation_J_per_m2": 2.11, "shortest_distance_across_A": 1.93, "interface_dipole_eV": 0.56, "alignment": "straddling (type I), with the lower conduction edge in ScN and the higher valence edge in ScN"}, "standard_errors": {}, "definitions": {"valence_offset_eV": "The film's valence edge less the substrate's.", "conduction_offset_eV": "The film's conduction edge less the substrate's.", "work_of_separation_J_per_m2": "The energy to part the interface into two relaxed slabs, with the film still strained.", "shortest_distance_across_A": "The shortest distance between an atom of the substrate and one of the film.", "interface_dipole_eV": "How far joining raises the film's levels against the substrate's, from where a common vacuum level puts them."}, "search": ["the learned potential PET-MAD, with D3's dispersion, relaxed 32 placings of 2 pairs of endings, and has a work of separation of 2.31 J/m² for this one", "ScN ends, before relaxing and in one cell of its face, in ScN, ScN at 2.3 Å", "GaN(100) is made neutral by a partly filled outer plane, and ends, before relaxing and in 2 cells of its face, in Ga, N₂ at 1.1 Å, Ga₂ at 2.2 Å"], "other_endings": ["in the same DFT with GaN ending in N, Ga₂ at 1.1 Å, N₂ at 2.2 Å, which ranks 1.17 J/m² behind: valence offset −2.23 eV, conduction offset −0.15 eV, dipole +2.76 eV and work of separation 1.31 J/m², with a bare ionisation energy of 9.22 eV for GaN and N–Sc nearest across (its joined cell's furthest atom, of Ga, moved 0.15 Å; less sure, for a field in a slab, next to no gap in the joined cell and states deep in a bare slab's gap)"], "bonding": "shortest distance across 1.93 Å (Ga–N, the film's atom first); contacts within 1.17 times their covalent radii and 0.7 Å of both atoms' shortest: Ga–N 4.9 per nm² at 1.93 Å, N–Sc 9.9 per nm² at 2.44–2.45 Å", "structure": {"cell_A": [[3.184, 3.184, 0.0], [-3.184, 3.184, 0.0], [0.0, 0.0, 56.0]], "symbols": "Sc N Sc N Sc N Sc N Sc N Sc N Sc N Sc N Sc N Sc N Sc N Sc N Sc N Sc N Sc N Sc N Sc N Sc N Sc N Sc N Ga N N Ga Ga N N Ga Ga N N Ga Ga N N Ga Ga N N Ga Ga N N Ga Ga N N Ga Ga N N Ga Ga N N Ga", "substrate_atoms": 40, "positions_from_the_learned_potential_A": [[-1.59, 4.78, 7.51], [0.0, 6.37, 7.48], [-3.18, 3.18, 9.68], [1.59, 1.59, 9.66], [1.59, 1.59, 11.9], [0.0, 0.0, 11.9], [0.0, 0.0, 14.15], [1.59, 1.59, 14.15], [1.59, 1.59, 16.4], [0.0, 0.0, 16.4], [0.0, 6.37, 18.65], [-1.59, 4.78, 18.65], [1.59, 1.59, 20.9], [-3.18, 3.18, 20.9], [3.18, 3.18, 23.12], [-1.59, 4.77, 23.1], [-1.59, 4.76, 25.36], [3.17, 3.18, 25.36], [3.11, 3.2, 27.58], [-1.6, 4.73, 27.47], [1.59, 4.78, 7.51], [0.0, 3.18, 7.48], [0.0, 3.18, 9.68], [1.59, 4.78, 9.66], [-1.59, 1.59, 11.9], [-0.0, 3.18, 11.9], [0.0, 3.18, 14.15], [1.59, 4.78, 14.15], [1.59, 4.78, 16.4], [0.0, 3.18, 16.4], [0.0, 3.18, 18.65], [1.59, 4.78, 18.65], [1.59, 4.78, 20.9], [0.0, 3.18, 20.9], [0.0, 3.18, 23.12], [-1.59, 1.6, 23.14], [-1.59, 1.61, 25.32], [0.02, 3.18, 25.36], [0.08, 3.2, 27.58], [-1.59, 1.61, 27.61], [0.0, 4.39, 48.52], [-0.0, 6.06, 47.96], [0.0, 2.72, 47.96], [1.59, 2.79, 46.83], [-1.59, 2.8, 46.83], [1.6, 4.39, 45.71], [-1.6, 4.39, 45.71], [0.0, 4.39, 44.59], [0.0, 1.2, 44.59], [-0.0, 5.98, 43.47], [-0.0, 2.8, 43.47], [1.59, 2.8, 42.35], [-1.59, 2.8, 42.35], [1.59, 4.39, 41.22], [-1.59, 4.39, 41.22], [-0.0, 4.39, 40.1], [-0.0, 1.2, 40.1], [-0.0, 5.98, 38.98], [-0.0, 2.8, 38.98], [1.59, 2.8, 37.85], [-1.59, 2.8, 37.85], [1.59, 4.39, 36.73], [-1.59, 4.39, 36.73], [-0.0, 4.39, 35.61], [-0.0, 1.2, 35.61], [-0.0, 5.98, 34.49], [-0.0, 2.8, 34.49], [1.59, 2.82, 33.37], [-1.59, 2.78, 33.38], [1.59, 4.4, 32.22], [-1.59, 4.39, 32.3], [-0.08, 4.37, 31.14], [0.07, 1.19, 31.14], [-0.06, 6.0, 29.99], [0.06, 2.82, 29.99], [-1.59, 2.32, 29.42]], "relaxed_positions_A": [[-1.59, 4.78, 7.51], [0.0, 6.37, 7.48], [-3.18, 3.18, 9.68], [1.59, 1.59, 9.66], [1.59, 1.59, 11.9], [0.0, 0.0, 11.9], [0.0, 0.0, 14.15], [1.59, 1.59, 14.15], [1.59, 1.59, 16.4], [0.0, 0.0, 16.4], [0.0, 6.37, 18.65], [-1.59, 4.78, 18.65], [1.59, 1.59, 20.9], [-3.18, 3.18, 20.9], [3.18, 3.19, 23.14], [-1.59, 4.77, 23.12], [-1.59, 4.77, 25.39], [3.17, 3.18, 25.39], [3.11, 3.2, 27.62], [-1.59, 4.73, 27.51], [1.59, 4.78, 7.51], [0.0, 3.18, 7.48], [0.0, 3.18, 9.68], [1.59, 4.78, 9.66], [-1.59, 1.59, 11.9], [0.0, 3.18, 11.9], [0.0, 3.18, 14.15], [1.59, 4.78, 14.15], [1.59, 4.78, 16.4], [0.0, 3.18, 16.4], [0.0, 3.18, 18.65], [1.59, 4.78, 18.65], [1.59, 4.78, 20.9], [0.0, 3.18, 20.9], [0.0, 3.19, 23.14], [-1.59, 1.6, 23.16], [-1.59, 1.61, 25.35], [0.02, 3.18, 25.39], [0.07, 3.2, 27.63], [-1.59, 1.61, 27.65], [0.0, 4.39, 48.58], [-0.0, 6.06, 48.02], [0.0, 2.72, 48.01], [1.59, 2.8, 46.89], [-1.59, 2.8, 46.89], [1.6, 4.39, 45.76], [-1.6, 4.39, 45.76], [0.0, 4.39, 44.64], [0.0, 1.21, 44.64], [-0.0, 5.98, 43.52], [-0.0, 2.8, 43.52], [1.59, 2.8, 42.4], [-1.59, 2.8, 42.4], [1.59, 4.39, 41.28], [-1.59, 4.39, 41.28], [-0.0, 4.39, 40.16], [-0.0, 1.21, 40.16], [-0.0, 5.98, 39.03], [-0.0, 2.8, 39.03], [1.59, 2.8, 37.91], [-1.59, 2.8, 37.91], [1.59, 4.39, 36.79], [-1.59, 4.39, 36.79], [-0.0, 4.39, 35.66], [-0.0, 1.21, 35.66], [-0.0, 5.98, 34.55], [0.0, 2.8, 34.55], [1.59, 2.82, 33.42], [-1.59, 2.78, 33.43], [1.59, 4.39, 32.27], [-1.59, 4.39, 32.36], [-0.08, 4.37, 31.18], [0.08, 1.18, 31.18], [-0.05, 6.0, 30.04], [0.05, 2.81, 30.04], [-1.59, 2.27, 29.47]], "largest_force_eV_per_A": 0.044}, "notes_on_the_results": {"warnings": ["GaN's bare levels, and so the dipole, are those of its partly filled plane, and may be far from a real surface's. So may the line-up, where the crystals hardly bond."]}, "run_times": ["structure search with the learned potential PET-MAD and D3 (76 atoms): 140 s on 16 vCPUs (AMD EPYC).", "r²SCAN+rVV10 potentials and edges of a bulk crystal in our DFT code, 2 runs (2 atoms): 3 to 6 s each on 16 vCPUs (AMD EPYC).", "HSE06 band edges of a bulk crystal in our DFT code, 2 runs (2 atoms): 4 s each on 16 vCPUs (AMD EPYC).", "r²SCAN+rVV10 relaxation of a slab in our DFT code, 5 runs (36 to 76 atoms): 36 to 174 s each on 16 vCPUs (AMD EPYC).", "r²SCAN+rVV10 single point of a slab in our DFT code, 5 runs (36 to 76 atoms): 18 to 89 s each on 16 vCPUs (AMD EPYC)."]}